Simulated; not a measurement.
{"series": "Selective deposition: Ru(acac)₂(CO)₂ [bis(acetylacetonato)dicarbonylruthenium] on a layer of each inhibitor on amorphous SiO₂ with 4.1 OH per nm²", "what_changes": "the inhibitor", "about": "These values are gathered from the members' own records, and the series may have further members that aren't given here. A pair of members is compared in the methods that have both. The methods disagree on it if two put it in opposite orders, each by more than any stated margin, and it's otherwise too close to tell if one is within that margin. Signs are counted likewise. A percentage is null where the mean size is within the margin. Agreement between methods doesn't show that they're right.", "quantities": [{"quantity": "the whole precursor's adsorption energy on the full layer, in eV", "methods_and_checks": ["Plane-wave PAW DFT on slabs in the DFT code. Learned potentials proposed the structures, r²SCAN+rVV10 converged them, and any other method is a single point on those. Energies have no zero-point terms. Each member has the fastest of its searched reactions, by transition-state theory at 250 °C and 10 Pa, so the sort can change along the series. A product can fall back until its by-product leaves, or until a further step uses it up, which is assumed to take a second. An H atom that splits off an arriving molecule on a metal is assumed not to return. The layer is one packing in a small periodic cell, on an ideal slab, and a missing molecule repeats in every cell. A real layer has a range of gaps, and boundaries and dirt, and can spread aside to make room. A co-reactant can also change it, as by hydrolysing a silane's remaining ligands. So these numbers don't say whether a real film grows. No barrier in a layer has been checked against a measurement. Forty cases on layers were searched again, from another seed and with twice the effort. In r²SCAN+rVV10, 76 bound states moved by 0.06 eV on average (5% of the binding), and three were lower by 0.2 to 0.9 eV. 126 reactions' tops moved by 0.15 eV (13% of their mean distance from the gas's level): 12 were lower by 0.2 to 1.3 eV, and 14 higher by 0.2 to 1.0. So the fastest rate at 250 °C moved over a hundredfold on 17 of 75 faces. Both searches share their potentials and their rules for sites, and can miss the same path. These are calculated steps on ideal slabs, and no forecast of whether or where a film grows, even where the methods agree. A rule that we built on such steps called 22 of 50 published cases of selective deposition rightly (44%), where always saying “no selectivity” gets 25."], "members": [{"member": "AcOH [acetic acid]", "r²SCAN+rVV10": -1.06, "rev-vdW-DF2": -0.9, "optB88-vdW": -1.41, "HSE06-D3(BJ)": -1.06, "ωB97M-V": -1.19}, {"member": "SiMe₂(NMe₂)₂ [bis(dimethylamino)dimethylsilane]", "r²SCAN+rVV10": -0.8, "rev-vdW-DF2": -0.74, "optB88-vdW": -1.1, "HSE06-D3(BJ)": -0.84, "ωB97M-V": -0.87}, {"member": "SiMe₃(NMe₂) [(dimethylamino)trimethylsilane]", "r²SCAN+rVV10": -0.81, "rev-vdW-DF2": -0.74, "optB88-vdW": -1.16, "HSE06-D3(BJ)": -0.9, "ωB97M-V": -0.94}], "agreement": {"margin": 0.1, "all methods": {"on_each_member's_sign": {"agree": 3, "disagree": 0}, "on_each_pair's_order": {"agree": 2, "disagree": 0, "too_close_to_tell": 1}}, "rev-vdW-DF2 against r²SCAN+rVV10": {"on_each_member's_sign": {"agree": 3, "disagree": 0}, "on_each_pair's_order": {"agree": 2, "disagree": 0, "too_close_to_tell": 1}, "mean_difference": 0.0967, "mean_absolute_difference_as_percent_of_the_mean_size": 10.9, "mean_absolute_difference_in_changes_between_members_as_percent_of_their_mean_size": 38.5}, "optB88-vdW against r²SCAN+rVV10": {"on_each_member's_sign": {"agree": 3, "disagree": 0}, "on_each_pair's_order": {"agree": 2, "disagree": 0, "too_close_to_tell": 1}, "mean_difference": -0.333, "mean_absolute_difference_as_percent_of_the_mean_size": 37.5, "mean_absolute_difference_in_changes_between_members_as_percent_of_their_mean_size": 19.2}, "HSE06-D3(BJ) against r²SCAN+rVV10": {"on_each_member's_sign": {"agree": 3, "disagree": 0}, "on_each_pair's_order": {"agree": 2, "disagree": 0, "too_close_to_tell": 1}, "mean_difference": -0.0433, "mean_absolute_difference_as_percent_of_the_mean_size": 4.9, "mean_absolute_difference_in_changes_between_members_as_percent_of_their_mean_size": 34.6}, "ωB97M-V against r²SCAN+rVV10": {"on_each_member's_sign": {"agree": 3, "disagree": 0}, "on_each_pair's_order": {"agree": 2, "disagree": 0, "too_close_to_tell": 1}, "mean_difference": -0.11, "mean_absolute_difference_as_percent_of_the_mean_size": 12.4, "mean_absolute_difference_in_changes_between_members_as_percent_of_their_mean_size": 23.1}}}, {"quantity": "the energy of the fastest reaction's top on the full layer, from the reactants, in eV", "methods_and_checks": ["Plane-wave PAW DFT on slabs in the DFT code. Learned potentials proposed the structures, r²SCAN+rVV10 converged them, and any other method is a single point on those. Energies have no zero-point terms. Each member has the fastest of its searched reactions, by transition-state theory at 250 °C and 10 Pa, so the sort can change along the series. A product can fall back until its by-product leaves, or until a further step uses it up, which is assumed to take a second. An H atom that splits off an arriving molecule on a metal is assumed not to return. The layer is one packing in a small periodic cell, on an ideal slab, and a missing molecule repeats in every cell. A real layer has a range of gaps, and boundaries and dirt, and can spread aside to make room. A co-reactant can also change it, as by hydrolysing a silane's remaining ligands. So these numbers don't say whether a real film grows. No barrier in a layer has been checked against a measurement. Forty cases on layers were searched again, from another seed and with twice the effort. In r²SCAN+rVV10, 76 bound states moved by 0.06 eV on average (5% of the binding), and three were lower by 0.2 to 0.9 eV. 126 reactions' tops moved by 0.15 eV (13% of their mean distance from the gas's level): 12 were lower by 0.2 to 1.3 eV, and 14 higher by 0.2 to 1.0. So the fastest rate at 250 °C moved over a hundredfold on 17 of 75 faces. Both searches share their potentials and their rules for sites, and can miss the same path. These are calculated steps on ideal slabs, and no forecast of whether or where a film grows, even where the methods agree. A rule that we built on such steps called 22 of 50 published cases of selective deposition rightly (44%), where always saying “no selectivity” gets 25."], "members": [{"member": "AcOH [acetic acid]", "note": "Ru(acac)₂(CO)₂ → Ru(acac)₂(CO)* + CO.", "r²SCAN+rVV10": 1.2, "rev-vdW-DF2": 1.41, "optB88-vdW": 0.75, "HSE06-D3(BJ)": 1.0, "ωB97M-V": 0.59}, {"member": "SiMe₂(NMe₂)₂ [bis(dimethylamino)dimethylsilane]", "note": "[C₄H₁₂NSi]* + Ru(acac)₂(CO)₂ → [C₄H₁₂NSi]Ru(acac)₂(CO)* + CO, where the inhibitor's group is in square brackets.", "r²SCAN+rVV10": 1.47, "rev-vdW-DF2": 1.58, "optB88-vdW": 1.23, "HSE06-D3(BJ)": 1.44, "ωB97M-V": 0.99}, {"member": "SiMe₃(NMe₂) [(dimethylamino)trimethylsilane]", "note": "Ru(acac)₂(CO)₂ → Ru(acac)₂(CO)* + CO. Its top is a constrained structure, and no saddle.", "r²SCAN+rVV10": 2.37, "rev-vdW-DF2": 2.64, "optB88-vdW": 2.04, "HSE06-D3(BJ)": 2.22, "ωB97M-V": 1.69}], "agreement": {"margin": 0.1, "all methods": {"on_each_member's_sign": {"agree": 3, "disagree": 0}, "on_each_pair's_order": {"agree": 3, "disagree": 0}}, "rev-vdW-DF2 against r²SCAN+rVV10": {"on_each_member's_sign": {"agree": 3, "disagree": 0}, "on_each_pair's_order": {"agree": 3, "disagree": 0}, "mean_difference": 0.197, "mean_absolute_difference_as_percent_of_the_mean_size": 11.7, "mean_absolute_difference_in_changes_between_members_as_percent_of_their_mean_size": 13.7}, "optB88-vdW against r²SCAN+rVV10": {"on_each_member's_sign": {"agree": 3, "disagree": 0}, "on_each_pair's_order": {"agree": 3, "disagree": 0}, "mean_difference": -0.34, "mean_absolute_difference_as_percent_of_the_mean_size": 20.2, "mean_absolute_difference_in_changes_between_members_as_percent_of_their_mean_size": 17.9}, "HSE06-D3(BJ) against r²SCAN+rVV10": {"on_each_member's_sign": {"agree": 3, "disagree": 0}, "on_each_pair's_order": {"agree": 3, "disagree": 0}, "mean_difference": -0.127, "mean_absolute_difference_as_percent_of_the_mean_size": 7.5, "mean_absolute_difference_in_changes_between_members_as_percent_of_their_mean_size": 14.5}, "ωB97M-V against r²SCAN+rVV10": {"on_each_member's_sign": {"agree": 3, "disagree": 0}, "on_each_pair's_order": {"agree": 3, "disagree": 0}, "mean_difference": -0.59, "mean_absolute_difference_as_percent_of_the_mean_size": 35.1, "mean_absolute_difference_in_changes_between_members_as_percent_of_their_mean_size": 17.1}}}, {"quantity": "the whole precursor's adsorption energy on the layer with one molecule missing, in eV", "methods_and_checks": ["Plane-wave PAW DFT on slabs in the DFT code. Learned potentials proposed the structures, r²SCAN+rVV10 converged them, and any other method is a single point on those. Energies have no zero-point terms. Each member has the fastest of its searched reactions, by transition-state theory at 250 °C and 10 Pa, so the sort can change along the series. A product can fall back until its by-product leaves, or until a further step uses it up, which is assumed to take a second. An H atom that splits off an arriving molecule on a metal is assumed not to return. The layer is one packing in a small periodic cell, on an ideal slab, and a missing molecule repeats in every cell. A real layer has a range of gaps, and boundaries and dirt, and can spread aside to make room. A co-reactant can also change it, as by hydrolysing a silane's remaining ligands. So these numbers don't say whether a real film grows. No barrier in a layer has been checked against a measurement. Forty cases on layers were searched again, from another seed and with twice the effort. In r²SCAN+rVV10, 76 bound states moved by 0.06 eV on average (5% of the binding), and three were lower by 0.2 to 0.9 eV. 126 reactions' tops moved by 0.15 eV (13% of their mean distance from the gas's level): 12 were lower by 0.2 to 1.3 eV, and 14 higher by 0.2 to 1.0. So the fastest rate at 250 °C moved over a hundredfold on 17 of 75 faces. Both searches share their potentials and their rules for sites, and can miss the same path. These are calculated steps on ideal slabs, and no forecast of whether or where a film grows, even where the methods agree. A rule that we built on such steps called 22 of 50 published cases of selective deposition rightly (44%), where always saying “no selectivity” gets 25."], "members": [{"member": "AcOH [acetic acid]", "r²SCAN+rVV10": -0.99, "rev-vdW-DF2": -0.9, "optB88-vdW": -1.28, "HSE06-D3(BJ)": -1.07, "ωB97M-V": -1.07}, {"member": "SiMe₂(NMe₂)₂ [bis(dimethylamino)dimethylsilane]", "r²SCAN+rVV10": -1.08, "rev-vdW-DF2": -0.95, "optB88-vdW": -1.54, "HSE06-D3(BJ)": -1.19, "ωB97M-V": -1.32}, {"member": "SiMe₃(NMe₂) [(dimethylamino)trimethylsilane]", "r²SCAN+rVV10": -0.73, "rev-vdW-DF2": -0.63, "optB88-vdW": -1.0, "HSE06-D3(BJ)": -0.78, "ωB97M-V": -0.84}], "agreement": {"margin": 0.1, "all methods": {"on_each_member's_sign": {"agree": 3, "disagree": 0}, "on_each_pair's_order": {"agree": 2, "disagree": 0, "too_close_to_tell": 1}}, "rev-vdW-DF2 against r²SCAN+rVV10": {"on_each_member's_sign": {"agree": 3, "disagree": 0}, "on_each_pair's_order": {"agree": 2, "disagree": 0, "too_close_to_tell": 1}, "mean_difference": 0.107, "mean_absolute_difference_as_percent_of_the_mean_size": 11.4, "mean_absolute_difference_in_changes_between_members_as_percent_of_their_mean_size": 11.4}, "optB88-vdW against r²SCAN+rVV10": {"on_each_member's_sign": {"agree": 3, "disagree": 0}, "on_each_pair's_order": {"agree": 2, "disagree": 0, "too_close_to_tell": 1}, "mean_difference": -0.34, "mean_absolute_difference_as_percent_of_the_mean_size": 36.4, "mean_absolute_difference_in_changes_between_members_as_percent_of_their_mean_size": 54.3}, "HSE06-D3(BJ) against r²SCAN+rVV10": {"on_each_member's_sign": {"agree": 3, "disagree": 0}, "on_each_pair's_order": {"agree": 2, "disagree": 0, "too_close_to_tell": 1}, "mean_difference": -0.08, "mean_absolute_difference_as_percent_of_the_mean_size": 8.6, "mean_absolute_difference_in_changes_between_members_as_percent_of_their_mean_size": 17.1}, "ωB97M-V against r²SCAN+rVV10": {"on_each_member's_sign": {"agree": 3, "disagree": 0}, "on_each_pair's_order": {"agree": 2, "disagree": 0, "too_close_to_tell": 1}, "mean_difference": -0.143, "mean_absolute_difference_as_percent_of_the_mean_size": 15.4, "mean_absolute_difference_in_changes_between_members_as_percent_of_their_mean_size": 45.7}}}, {"quantity": "the energy of the fastest reaction's top on the layer with one molecule missing, from the reactants, in eV", "methods_and_checks": ["Plane-wave PAW DFT on slabs in the DFT code. Learned potentials proposed the structures, r²SCAN+rVV10 converged them, and any other method is a single point on those. Energies have no zero-point terms. Each member has the fastest of its searched reactions, by transition-state theory at 250 °C and 10 Pa, so the sort can change along the series. A product can fall back until its by-product leaves, or until a further step uses it up, which is assumed to take a second. An H atom that splits off an arriving molecule on a metal is assumed not to return. The layer is one packing in a small periodic cell, on an ideal slab, and a missing molecule repeats in every cell. A real layer has a range of gaps, and boundaries and dirt, and can spread aside to make room. A co-reactant can also change it, as by hydrolysing a silane's remaining ligands. So these numbers don't say whether a real film grows. No barrier in a layer has been checked against a measurement. Forty cases on layers were searched again, from another seed and with twice the effort. In r²SCAN+rVV10, 76 bound states moved by 0.06 eV on average (5% of the binding), and three were lower by 0.2 to 0.9 eV. 126 reactions' tops moved by 0.15 eV (13% of their mean distance from the gas's level): 12 were lower by 0.2 to 1.3 eV, and 14 higher by 0.2 to 1.0. So the fastest rate at 250 °C moved over a hundredfold on 17 of 75 faces. Both searches share their potentials and their rules for sites, and can miss the same path. These are calculated steps on ideal slabs, and no forecast of whether or where a film grows, even where the methods agree. A rule that we built on such steps called 22 of 50 published cases of selective deposition rightly (44%), where always saying “no selectivity” gets 25."], "members": [{"member": "AcOH [acetic acid]", "note": "O–H* + Ru(acac)₂(CO)₂ → O–Ru(acac)(CO)₂* + Hacac.", "r²SCAN+rVV10": 0.39, "rev-vdW-DF2": 0.57, "optB88-vdW": 0.06, "HSE06-D3(BJ)": 0.3, "ωB97M-V": 0.25}, {"member": "SiMe₂(NMe₂)₂ [bis(dimethylamino)dimethylsilane]", "note": "O–H* + Ru(acac)₂(CO)₂ → O–Ru(acac)(CO)₂* + Hacac.", "r²SCAN+rVV10": 0.74, "rev-vdW-DF2": 0.93, "optB88-vdW": 0.34, "HSE06-D3(BJ)": 0.58, "ωB97M-V": 0.51}, {"member": "SiMe₃(NMe₂) [(dimethylamino)trimethylsilane]", "note": "O–H* + Ru(acac)₂(CO)₂ → O–Ru(acac)(CO)₂* + Hacac. Its top is a constrained structure, and no saddle.", "r²SCAN+rVV10": 0.79, "rev-vdW-DF2": 1.03, "optB88-vdW": 0.51, "HSE06-D3(BJ)": 0.88, "ωB97M-V": 0.58}], "agreement": {"margin": 0.1, "all methods": {"on_each_member's_sign": {"agree": 2, "disagree": 0, "too_close_to_tell": 1}, "on_each_pair's_order": {"agree": 2, "disagree": 0, "too_close_to_tell": 1}}, "rev-vdW-DF2 against r²SCAN+rVV10": {"on_each_member's_sign": {"agree": 3, "disagree": 0}, "on_each_pair's_order": {"agree": 2, "disagree": 0, "too_close_to_tell": 1}, "mean_difference": 0.203, "mean_absolute_difference_as_percent_of_the_mean_size": 31.8, "mean_absolute_difference_in_changes_between_members_as_percent_of_their_mean_size": 15.0}, "optB88-vdW against r²SCAN+rVV10": {"on_each_member's_sign": {"agree": 2, "disagree": 0, "too_close_to_tell": 1}, "on_each_pair's_order": {"agree": 2, "disagree": 0, "too_close_to_tell": 1}, "mean_difference": -0.337, "mean_absolute_difference_as_percent_of_the_mean_size": 52.6, "mean_absolute_difference_in_changes_between_members_as_percent_of_their_mean_size": 30.0}, "HSE06-D3(BJ) against r²SCAN+rVV10": {"on_each_member's_sign": {"agree": 3, "disagree": 0}, "on_each_pair's_order": {"agree": 2, "disagree": 0, "too_close_to_tell": 1}, "mean_difference": -0.0533, "mean_absolute_difference_as_percent_of_the_mean_size": 17.7, "mean_absolute_difference_in_changes_between_members_as_percent_of_their_mean_size": 62.5}, "ωB97M-V against r²SCAN+rVV10": {"on_each_member's_sign": {"agree": 3, "disagree": 0}, "on_each_pair's_order": {"agree": 2, "disagree": 0, "too_close_to_tell": 1}, "mean_difference": -0.193, "mean_absolute_difference_as_percent_of_the_mean_size": 30.2, "mean_absolute_difference_in_changes_between_members_as_percent_of_their_mean_size": 22.5}}}]}